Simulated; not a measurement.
{"formula": "P2TeSe6", "space_group": "R3", "property": "electric field gradients and quadrupole couplings", "method": {"name": "r²SCAN+rVV10", "program": "dft", "known_error": "In our tests on 74 crystals, 83 quadrupole couplings of various elements lay typically 10% from the measured ones, and within 25% four times in five, though small ones can be far off."}, "notes": ["The gradients are for atoms at rest. Vzz is the tensor's principal value of largest size. A site's number counts its element's sites in the structure's order.", "Spin–orbit coupling is left out, which can move the gradients at and beside Te. In our tests it moved some heavy elements' by next to nothing, and Bi's in Bi₂Se₃ by over half.", "The remaining notes are on the crystal's structure and ground state.", "The gap in r²SCAN+rVV10 is typically 20 to 30% too narrow, by our tests.", "With spin–orbit coupling a gap in r²SCAN+rVV10 is usually too narrow, so it needn't be nearer the real one than the gap without."], "caution": "Some of these results are doubtful; see the notes after them.", "structure": {"cell": {"a": 6.466, "c": 20.009}, "sites": [["P", "3a", 0, 0, 0], ["P", "3a", 0, 0, 0.112], ["Te", "3a", 0, 0, 0.3881], ["Se", "9b", 0.0106, 0.6709, 0.8098], ["Se", "9b", 0.0183, 0.3342, 0.6357]], "relaxed_in": "r²SCAN+rVV10", "starting_structure": "a guess, made by putting other elements into another crystal's structure, and relaxing or resizing it with learned potentials"}, "values": {"sites": {"P1": {"Vzz_1e21_V_per_m2": 0.177, "asymmetry": 0.0, "Vzz_axis": "along c (towards a neighbouring P)"}, "P2": {"Vzz_1e21_V_per_m2": -0.34, "asymmetry": 0.0, "Vzz_axis": "along c (towards a neighbouring P)"}, "Te": {"Vzz_1e21_V_per_m2": 3.26, "asymmetry": 0.0}, "Se1": {"Vzz_1e21_V_per_m2": -42.1, "asymmetry": 0.83}, "Se2": {"Vzz_1e21_V_per_m2": -40.5, "asymmetry": 0.89}}}, "ground_state": {"method": "r²SCAN+rVV10", "program": "dft", "energy_above_hull_meV_per_atom": 0, "magnetic_order": "none"}, "notes_on_the_results": {"notes": ["By Löwdin's projections, P1's p orbital along the axis of Vzz holds 1.04 electrons, and the two across it 1.00 each on average; P2's p orbital along the axis of Vzz holds 1.05 electrons, and the two across it 1.00 each on average. These counts move charge from anions to cations, so they compare only between sites with like neighbours, and to about 0.03 electron. In our tests an imbalance of under 0.2 electron followed the gradient poorly.", "Where the asymmetry is near 1, Vzz's sign and axis say little."]}, "run_times": {"this_property": ["r²SCAN+rVV10 single point with electric field gradients (9 atoms, 196 k-points): 34 s on 4 vCPUs (AMD EPYC).", "r²SCAN+rVV10 single point (9 atoms, 196 k-points): 41 s on 4 vCPUs (AMD EPYC).", "Together these used 5.0 vCPU-minutes."]}}